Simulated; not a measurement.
{"formula": "CuCo4GaS8", "space_group": "F-43m", "property": "surface energy and band edges", "of": {"face": "(3 1 1)", "terminations": ["Co (out of 3 Co), with 2 S (out of 3 S) at 0.80 Å and Co at 1.41 Å beneath it as cut", "S (out of 3 S), with S at 0.23 Å, Ga at 0.40 Å, 2 Co (out of 3 Co) at 0.78 Å and Cu at 1.12 Å beneath it as cut"]}, "method": {"name": "r²SCAN on a slab", "program": "dft"}, "notes": ["The cut isn't flat, but goes round some atoms.", "The cut breaks 9.3 Co–S (2.29 Å), 4.0 Cu–S (2.29 Å) and 1.3 Ga–S (2.29 Å) bonds per nm², for the two new faces together.", "The slab's two sides differ, so its energy and stress are their means, and any pair of numbers is in the order of the terminations.", "The slab is bare and stoichiometric. A learned potential (PET-OMat) chose its cut.", "The remaining notes are on the crystal's structure and ground state.", "r²SCAN puts Cu's and Ag's filled d levels too high, so such a compound's gap is typically 0.6 to 1.1 eV too narrow, and can close."], "caution": "Some of these results are doubtful; see the notes after them.", "values": {"mean_surface_energy_J_per_m2": null, "ionisation_energy_eV": null, "electron_affinity_eV": null}, "structure": {"cell": {"a": 9.534}, "sites": [["Cu", "4a", 0, 0, 0], ["Co", "16e", 0.6277, 0.6277, 0.6277], ["Ga", "4c", 0.25, 0.25, 0.25], ["S", "16e", 0.3886, 0.3886, 0.3886], ["S", "16e", 0.8615, 0.8615, 0.8615]], "relaxed_in": "r²SCAN", "starting_structure": "a guess, made by putting other elements into another crystal's structure, and relaxing or resizing it with learned potentials", "slab": {"atoms": 84, "thickness_A": 17.2, "surface_cell": {"a": 6.74, "b": 11.68, "gamma": 106.8}}}, "ground_state": {"method": "r²SCAN", "program": "dft", "energy_above_hull_meV_per_atom": 0, "magnetic_order": "none"}, "notes_on_the_results": {"notes": ["As cut, the slab has an electric field inside, from a polar cut or from charge that passes between its sides, and it wasn't relaxed. Another termination of this face needn't have one. Such a field tilts a slab's levels, and makes its energy depend on its thickness. So its figures are unreliable, and none is given as a value."], "on_the_method": {"known_error": "None applies, since it gives no value."}}, "run_times": {"this_property": ["The learned potential PET-OMat, first guess at the structure, which DFT may not use (14 atoms): 8 s on 4 vCPUs (AMD EPYC).", "The learned potential PET-OMat, screening and relaxations of candidate slabs, 5 runs (at most 128 atoms): from 79 s (1 face) to 4.3 min (7 faces) on 16 vCPUs, summing to 13 min.", "r²SCAN single point, 27 runs: from 17 s (14 atoms, 180 k-points) to 12 min (126 atoms, 36 k-points, cell with vacuum) on 16 vCPUs, summing to 62 min.", "r²SCAN single point, 8 runs (14 atoms): from 15 s (150 k-points) to 5.7 min (1,035 k-points) on 4 vCPUs (AMD EPYC), summing to 15 min.", "r²SCAN relaxation in a fixed cell, 8 runs (cell with vacuum): from 45 s (56 atoms, 12 k-points, 5 steps) to 3.5 min (84 atoms, 24 k-points, 5 steps) on 16 vCPUs (AMD EPYC), summing to 14 min.", "r²SCAN single point with band energies (140 atoms, 15 k-points, bands at 14 k-points, cell with vacuum): 8.2 min on 16 vCPUs (AMD EPYC).", "r²SCAN single point with band energies, 2 runs (14 atoms, bands at 1 k-point): 5 s (4×4×4 k-mesh) and 5 s (5×5×5 k-mesh) on 4 vCPUs (AMD EPYC).", "HSE06 single point with band energies (14 atoms, 4×4×4 k-mesh, bands at 3 k-points): 39 s on 16 vCPUs (AMD EPYC).", "HSE06 single point, 3 runs (cell with vacuum): from 3.6 min (56 atoms, 9 k-points) to 6.0 min (84 atoms, 6 k-points) on 16 vCPUs (AMD EPYC), summing to 14 min.", "Together these used 31 vCPU-hours.", "These runs were for 8 cuts of its faces together."]}}